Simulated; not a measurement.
{"material": "Pnma GeS(100) on F-43m CdSe(110)", "family": "junctions of semiconductors and insulators", "design": {"substrate": "CdSe F-43m", "film": "GeS", "fit": 1}, "method": "One abrupt interface between two stoichiometric slabs in vacuum, at 0 K, with the film strained to the substrate. Indices are on the axes of each space group's standard setting. Each crystal was relaxed beforehand in r²SCAN+rVV10 in VASP. The learned potential PET-MAD ranked its faces and endings, and with D3 chose the arrangement, and but for magnetic metals and some other magnets set the film's thinning and inner displacements and each slab's far face, which DFT holds as they are. r²SCAN+rVV10 in our DFT code (PAW, 480 eV, dipole correction) relaxed up to 6 Å on each side of the interface, and the same atoms of each slab alone, for up to three pairs of endings. The values are those of the pair with the highest work of separation less the cost of its two cuts, which is the potential's less what the bare slabs gain in DFT. Band edges are those of the unstrained bulk crystals in HSE06, plus any spin–orbit shift from r²SCAN in VASP, lined up by the atoms' potentials in each slab's middle, and followed to the interface along any field there.", "check_against_measurements": {"summary": "The valence offsets were compared with published measurements on 103 pairs, whatever face was measured, and the conduction offsets on 40, many of them derived from measured gaps. They were 0.91 and 0.93 eV off (root mean square). Half of the valence offsets were within 0.38 eV, but 19 missed by over 1 eV, and the worst by 3.9 eV. Sorted afterwards, those with a face that is said to be made neutral by a partly filled plane, or with a warning of a field, did no better than predicting no change, and those with a gap of over 6 eV were about 1.2 eV off. The work and the dipole are unchecked. About a fifth of the library was added after this comparison: most of its magnets, ordered alloys and semimetals, every crystal of over 24 atoms, and those with Pr, Nd or a noble gas.", "properties": {"valence offset": {"bar": "missed, with a mean error in a change of 0.92 eV, against a bar of 0.35 and 1.76 for predicting no change", "least_change_taken_as_resolved": "0.95 eV"}, "conduction offset": {"bar": "missed, with a mean error in a change of 0.70 eV, against a bar of 0.35 and 1.42 for predicting no change", "least_change_taken_as_resolved": "0.95 eV"}}}, "known_limit": "Our DFT code often warns that a k-mesh, which is shifted off Γ, lacks the crystal's symmetry. For 107 bulk crystals with that warning, the HSE06 gaps were within 0.1 eV of VASP's. Its effect on the slabs is untested.", "warnings": ["Nothing tests how far the two crystals would react in time, or whether this interface could be grown. Other faces, endings or oxygen contents can give very different values."], "substrate": {"formula": "CdSe", "space_group": "F-43m", "lattice_lengths_A": [6.111, 6.111, 6.111], "face": "(110)", "cells_in_the_ending": 1, "outer_planes_before_relaxing": "CdSe, CdSe at 2.2 Å", "on_the_relaxed_bare_face": "each element's outermost atom lies at a depth of 0.0 Å for Se and 0.7 Å for Cd", "hse06_gap_eV": 1.39, "r2scan_rvv10_gap_without_spin_orbit_coupling_eV": 1.01, "spin_orbit_coupling_included": true, "bare_ionisation_energy_eV": 6.18, "bare_electron_affinity_eV": 4.79}, "film": {"formula": "GeS", "space_group": "Pnma", "lattice_lengths_A": [10.519, 3.602, 4.409], "face": "(100)", "cells_in_the_ending": 1, "outer_planes_before_relaxing": "GeS, GeS at 2.5 Å", "on_the_relaxed_bare_face": "each element's outermost atom lies at a depth of 0.0 Å for Ge and 0.3 Å for S", "note": "The lattice lengths are the unstrained crystal's, and the bare levels the strained film's.", "hse06_gap_eV": 1.69, "r2scan_rvv10_gap_without_spin_orbit_coupling_eV": 1.3, "spin_orbit_coupling_included": true, "bare_ionisation_energy_eV": 5.14, "bare_electron_affinity_eV": 3.45}, "fit": "5 cells of GeS(100) on 3 of CdSe(110), with [001] along [1-10], in 79.2 Å² and 166 atoms; the film is strained by +1.8% and −2.0% in the plane and +0.1% along its normal", "values": {"valence_offset_eV": 0.84, "conduction_offset_eV": 1.14, "work_of_separation_J_per_m2": 0.28, "shortest_distance_across_A": 3.23, "interface_dipole_eV": -0.2, "alignment": "staggered (type II), with the lower conduction edge in CdSe and the higher valence edge in GeS"}, "standard_errors": {}, "definitions": {"valence_offset_eV": "The film's valence edge less the substrate's.", "conduction_offset_eV": "The film's conduction edge less the substrate's.", "work_of_separation_J_per_m2": "The energy to part the interface into two relaxed slabs, with the film still strained.", "shortest_distance_across_A": "The shortest distance between an atom of the substrate and one of the film.", "interface_dipole_eV": "How far joining raises the film's levels against the substrate's, from where a common vacuum level puts them."}, "search": ["the learned potential PET-MAD, with D3's dispersion, relaxed 32 placings, and has a work of separation of 0.29 J/m² for this one", "CdSe ends, before relaxing and in one cell of its face, in CdSe, CdSe at 2.2 Å", "GeS ends, before relaxing and in one cell of its face, in GeS, GeS at 2.5 Å"], "other_endings": [], "bonding": "shortest distance across 3.23 Å (Ge–Se, the film's atom first); contacts within 1.17 times their covalent radii and 0.7 Å of both atoms' shortest: none", "structure": {"cell_A": [[4.321, 0.0, 0.0], [0.0, 18.333, 0.0], [0.0, 0.0, 64.0]], "symbols": "Cd Se Cd Se Cd Se Cd Se Cd Se Cd Se Cd Se Cd Se Cd Se Cd Se Cd Se Cd Se Cd Se Cd Se Cd Se Cd Se Cd Se Cd Se Cd Se Cd Se Cd Se Cd Se Cd Se Cd Se Cd Se Cd Se Cd Se Cd Se Cd Se Cd Se Cd Se Cd Se Cd Se Ge S S Ge Ge S S Ge Ge S S Ge Ge S S Ge Ge S S Ge Ge S S Ge Ge S S Ge Ge S S Ge Ge S S Ge Ge S S Ge Ge S S Ge Ge S S Ge Ge S S Ge Ge S S Ge Ge S S Ge Ge S S Ge Ge S S Ge Ge S S Ge Ge S S Ge Ge S S Ge Ge S S Ge Ge S S Ge Ge S S Ge Ge S S Ge Ge S S Ge", "substrate_atoms": 66, "positions_from_the_learned_potential_A": [[0.0, 0.48, 8.37], [2.17, 1.69, 7.64], [2.17, 3.07, 9.86], [0.0, 4.6, 10.03], [0.01, 0.04, 12.19], [2.16, 1.57, 12.1], [2.16, 3.06, 14.3], [0.0, 4.58, 14.3], [0.0, 0.0, 16.46], [2.16, 1.53, 16.46], [2.16, 3.06, 18.62], [0.0, 4.58, 18.62], [0.0, 0.0, 20.78], [2.16, 1.53, 20.78], [2.16, 3.06, 22.94], [0.0, 4.58, 22.94], [4.32, 0.01, 25.08], [2.15, 1.54, 25.12], [2.15, 3.05, 27.3], [4.31, 4.59, 27.24], [0.02, 0.39, 29.11], [2.17, 1.73, 29.56], [0.0, 6.59, 8.37], [2.17, 7.8, 7.64], [2.17, 9.18, 9.86], [0.0, 10.71, 10.03], [0.01, 6.15, 12.19], [2.16, 7.68, 12.1], [2.16, 9.17, 14.3], [0.0, 10.69, 14.3], [0.0, 6.11, 16.46], [2.16, 7.64, 16.46], [2.16, 9.17, 18.62], [0.0, 10.69, 18.62], [0.0, 6.11, 20.78], [2.16, 7.64, 20.78], [2.16, 9.17, 22.94], [0.0, 10.69, 22.94], [0.0, 6.11, 25.07], [2.16, 7.64, 25.1], [2.15, 9.16, 27.26], [4.31, 10.68, 27.16], [4.3, 6.52, 28.97], [2.15, 7.82, 29.51], [0.0, 12.7, 8.37], [2.17, 13.91, 7.64], [2.17, 15.29, 9.86], [0.0, 16.82, 10.03], [0.01, 12.26, 12.19], [2.16, 13.8, 12.1], [2.16, 15.28, 14.3], [0.0, 16.8, 14.3], [0.0, 12.22, 16.46], [2.16, 13.75, 16.46], [2.16, 15.28, 18.62], [0.0, 16.8, 18.62], [0.0, 12.22, 20.78], [2.16, 13.75, 20.78], [2.16, 15.28, 22.94], [0.0, 16.8, 22.94], [0.0, 12.28, 25.03], [2.16, 13.81, 25.15], [2.15, 15.32, 27.34], [4.31, 16.85, 27.29], [0.01, 12.58, 28.89], [2.17, 13.85, 29.52], [2.99, 1.18, 56.36], [0.26, 17.68, 56.07], [2.44, 1.18, 54.02], [0.84, 17.69, 53.73], [4.19, 1.17, 51.0], [2.6, 17.67, 50.72], [0.44, 1.18, 48.64], [2.03, 17.67, 48.35], [3.09, 1.22, 45.73], [0.36, 17.71, 45.45], [2.52, 1.21, 43.37], [0.93, 17.72, 43.08], [4.19, 1.17, 40.47], [2.6, 17.67, 40.18], [0.44, 1.18, 38.11], [2.03, 17.67, 37.82], [3.02, 1.19, 35.14], [0.28, 17.68, 34.76], [2.46, 1.18, 32.82], [0.89, 17.71, 32.44], [2.99, 4.85, 56.36], [0.26, 3.02, 56.07], [2.44, 4.85, 54.02], [0.84, 3.02, 53.73], [4.19, 4.84, 51.0], [2.6, 3.01, 50.72], [0.44, 4.84, 48.64], [2.03, 3.01, 48.35], [3.09, 4.88, 45.73], [0.36, 3.05, 45.45], [2.52, 4.88, 43.37], [0.93, 3.05, 43.08], [4.19, 4.84, 40.47], [2.6, 3.01, 40.18], [0.44, 4.84, 38.11], [2.03, 3.01, 37.82], [3.0, 4.85, 35.05], [0.28, 3.02, 34.8], [2.45, 4.85, 32.69], [0.85, 2.99, 32.42], [2.99, 8.51, 56.36], [0.26, 6.68, 56.07], [2.44, 8.52, 54.02], [0.84, 6.69, 53.73], [4.19, 8.5, 51.0], [2.6, 6.68, 50.72], [0.44, 8.51, 48.64], [2.03, 6.67, 48.35], [3.09, 8.55, 45.73], [0.36, 6.71, 45.45], [2.52, 8.55, 43.37], [0.93, 6.72, 43.08], [4.19, 8.5, 40.47], [2.6, 6.68, 40.18], [0.44, 8.51, 38.11], [2.03, 6.67, 37.82], [3.01, 8.52, 35.13], [0.28, 6.67, 34.81], [2.45, 8.51, 32.81], [0.86, 6.69, 32.46], [2.99, 12.18, 56.36], [0.26, 10.35, 56.07], [2.44, 12.18, 54.02], [0.84, 10.35, 53.73], [4.19, 12.17, 51.0], [2.6, 10.34, 50.72], [0.44, 12.18, 48.64], [2.03, 10.34, 48.35], [3.09, 12.22, 45.73], [0.36, 10.38, 45.45], [2.52, 12.21, 43.37], [0.93, 10.38, 43.08], [4.19, 12.17, 40.47], [2.6, 10.34, 40.18], [0.44, 12.18, 38.11], [2.03, 10.34, 37.82], [3.01, 12.2, 35.09], [0.28, 10.35, 34.79], [2.45, 12.18, 32.75], [0.87, 10.33, 32.45], [2.99, 15.85, 56.36], [0.26, 14.01, 56.07], [2.44, 15.85, 54.02], [0.84, 14.02, 53.73], [4.19, 15.84, 51.0], [2.6, 14.01, 50.72], [0.44, 15.84, 48.64], [2.03, 14.01, 48.35], [3.09, 15.88, 45.73], [0.36, 14.05, 45.45], [2.52, 15.88, 43.37], [0.93, 14.05, 43.08], [4.19, 15.84, 40.47], [2.6, 14.01, 40.18], [0.44, 15.84, 38.11], [2.03, 14.01, 37.82], [3.0, 15.85, 35.06], [0.28, 14.03, 34.82], [2.45, 15.87, 32.71], [0.84, 14.02, 32.42]], "relaxed_positions_A": [[0.0, 0.48, 8.37], [2.17, 1.69, 7.64], [2.17, 3.07, 9.86], [0.0, 4.6, 10.03], [0.01, 0.04, 12.19], [2.16, 1.57, 12.1], [2.16, 3.06, 14.3], [0.0, 4.58, 14.3], [0.0, 0.0, 16.46], [2.16, 1.53, 16.46], [2.16, 3.06, 18.62], [0.0, 4.58, 18.62], [0.0, 0.0, 20.78], [2.16, 1.53, 20.78], [2.16, 3.06, 22.94], [0.0, 4.58, 22.94], [4.32, 0.0, 25.1], [2.16, 1.54, 25.1], [2.16, 3.04, 27.3], [4.32, 4.59, 27.25], [0.05, 0.37, 29.17], [2.21, 1.73, 29.56], [0.0, 6.59, 8.37], [2.17, 7.8, 7.64], [2.17, 9.18, 9.86], [0.0, 10.71, 10.03], [0.01, 6.15, 12.19], [2.16, 7.68, 12.1], [2.16, 9.17, 14.3], [0.0, 10.69, 14.3], [0.0, 6.11, 16.46], [2.16, 7.64, 16.46], [2.16, 9.17, 18.62], [0.0, 10.69, 18.62], [0.0, 6.11, 20.78], [2.16, 7.64, 20.78], [2.16, 9.17, 22.94], [0.0, 10.69, 22.94], [0.0, 6.11, 25.09], [2.16, 7.63, 25.08], [2.16, 9.15, 27.26], [4.33, 10.68, 27.15], [4.33, 6.52, 29.0], [2.17, 7.83, 29.5], [0.0, 12.7, 8.37], [2.17, 13.91, 7.64], [2.17, 15.29, 9.86], [0.0, 16.82, 10.03], [0.01, 12.26, 12.19], [2.16, 13.8, 12.1], [2.16, 15.28, 14.3], [0.0, 16.8, 14.3], [0.0, 12.22, 16.46], [2.16, 13.75, 16.46], [2.16, 15.28, 18.62], [0.0, 16.8, 18.62], [0.0, 12.22, 20.78], [2.16, 13.75, 20.78], [2.16, 15.28, 22.94], [0.0, 16.8, 22.94], [0.0, 12.28, 25.04], [2.16, 13.81, 25.13], [2.16, 15.31, 27.35], [4.33, 16.85, 27.31], [0.03, 12.57, 28.92], [2.19, 13.84, 29.53], [2.93, 1.19, 56.3], [0.21, 17.69, 56.0], [2.38, 1.2, 53.95], [0.79, 17.7, 53.67], [4.14, 1.18, 50.94], [2.55, 17.69, 50.65], [0.39, 1.19, 48.57], [1.98, 17.69, 48.29], [3.04, 1.23, 45.67], [0.31, 17.73, 45.38], [2.46, 1.23, 43.3], [0.88, 17.73, 43.02], [4.14, 1.18, 40.41], [2.55, 17.69, 40.12], [0.39, 1.19, 38.04], [1.98, 17.69, 37.75], [3.02, 1.18, 35.15], [0.26, 17.68, 34.74], [2.44, 1.18, 32.82], [0.89, 17.71, 32.43], [2.93, 4.86, 56.3], [0.21, 3.03, 56.0], [2.38, 4.86, 53.95], [0.79, 3.03, 53.67], [4.14, 4.85, 50.94], [2.55, 3.02, 50.65], [0.39, 4.86, 48.57], [1.98, 3.02, 48.29], [3.04, 4.9, 45.67], [0.31, 3.06, 45.38], [2.46, 4.89, 43.3], [0.88, 3.07, 43.02], [4.14, 4.85, 40.41], [2.55, 3.02, 40.12], [0.39, 4.86, 38.04], [1.98, 3.02, 37.75], [2.99, 4.84, 35.06], [0.27, 3.02, 34.79], [2.43, 4.85, 32.69], [0.84, 3.0, 32.43], [2.93, 8.53, 56.3], [0.21, 6.7, 56.0], [2.38, 8.53, 53.95], [0.79, 6.7, 53.67], [4.14, 8.52, 50.94], [2.55, 6.69, 50.65], [0.39, 8.52, 48.57], [1.98, 6.69, 48.29], [3.04, 8.56, 45.67], [0.31, 6.73, 45.38], [2.46, 8.56, 43.3], [0.88, 6.73, 43.02], [4.14, 8.52, 40.41], [2.55, 6.69, 40.12], [0.39, 8.52, 38.04], [1.98, 6.69, 37.75], [3.01, 8.52, 35.14], [0.27, 6.67, 34.81], [2.43, 8.51, 32.81], [0.85, 6.69, 32.47], [2.93, 12.19, 56.3], [0.21, 10.36, 56.0], [2.38, 12.2, 53.95], [0.79, 10.37, 53.67], [4.14, 12.18, 50.94], [2.55, 10.35, 50.65], [0.39, 12.19, 48.57], [1.98, 10.35, 48.29], [3.04, 12.23, 45.67], [0.31, 10.39, 45.38], [2.46, 12.23, 43.3], [0.88, 10.4, 43.02], [4.14, 12.18, 40.41], [2.55, 10.35, 40.12], [0.39, 12.19, 38.04], [1.98, 10.35, 37.75], [3.01, 12.19, 35.09], [0.26, 10.35, 34.77], [2.43, 12.18, 32.74], [0.87, 10.34, 32.44], [2.93, 15.86, 56.3], [0.21, 14.03, 56.0], [2.38, 15.86, 53.95], [0.79, 14.03, 53.67], [4.14, 15.85, 50.94], [2.55, 14.02, 50.65], [0.39, 15.86, 48.57], [1.98, 14.02, 48.29], [3.04, 15.9, 45.67], [0.31, 14.06, 45.38], [2.46, 15.89, 43.3], [0.88, 14.06, 43.02], [4.14, 15.85, 40.41], [2.55, 14.02, 40.12], [0.39, 15.86, 38.04], [1.98, 14.02, 37.75], [2.99, 15.85, 35.07], [0.27, 14.03, 34.81], [2.42, 15.86, 32.71], [0.83, 14.02, 32.45]], "largest_force_eV_per_A": 0.04}, "run_times": ["structure search with the learned potential PET-MAD and D3 (166 atoms): 241 s on 16 vCPUs (AMD EPYC).", "r²SCAN+rVV10 potentials and edges of a bulk crystal in our DFT code, 2 runs (2 to 8 atoms): 6 s each on 16 vCPUs (Intel Xeon).", "HSE06 band edges of a bulk crystal in our DFT code, 2 runs (2 to 8 atoms): 6 to 11 s each on 16 vCPUs (AMD EPYC, Intel Xeon).", "r²SCAN+rVV10 relaxation of a slab in our DFT code, 3 runs (66 to 166 atoms): 93 to 533 s each on 16 vCPUs (AMD EPYC, Intel Xeon).", "r²SCAN+rVV10 single point of a slab in our DFT code (166 atoms): 164 s on 60 vCPUs (AMD EPYC).", "r²SCAN+rVV10 single point of a slab in our DFT code, 2 runs (66 to 100 atoms): 84 to 150 s each on 16 vCPUs (AMD EPYC)."]}